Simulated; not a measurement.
{"formula": "LaNiRhGe2", "space_group": "P4/nmm", "property": "plasma frequency and Fermi velocity", "method": {"name": "r²SCAN", "program": "The DFT code and BoltzTraP2 26.3.1", "known_error": "In our tests on 28 metals, its plasma frequencies missed the measured ones by 13% in the median and were mostly too high, most of all in the magnets Fe and FeSn, at 1.7 and 2.6 times the measured."}, "notes": ["BoltzTraP2 interpolated the bands from 288 irreducible k-points. The sums over the Fermi surface are at 300 K, without spin–orbit coupling. The plasma frequency is Drude's, unscreened. All electrons are taken to have one mean free path λ, which isn't calculated. Correlations that make electrons heavier are left out."], "structure": {"origin_choice": 2, "cell": {"a": 4.211, "c": 9.961}, "sites": [["La", "2c", 0.25, 0.25, 0.2605], ["Ni", "2c", 0.25, 0.25, 0.6209], ["Rh", "2a", 0.75, 0.25, 0], ["Ge", "2b", 0.75, 0.25, 0.5], ["Ge", "2c", 0.25, 0.25, 0.866]], "relaxed_in": "r²SCAN", "starting_structure": "a guess, made by putting other elements into another crystal's structure, and relaxing or resizing it with learned potentials"}, "values": {"plasma_frequency_eV": 3.67, "rms_fermi_velocity_1e5_m_per_s": 4.9, "resistivity_times_mean_free_path_1e-16_ohm_m2": 18.3, "lowest_plasma_frequency_eV": 1.95, "highest_plasma_frequency_eV": 4.28, "resistivity_times_mean_free_path_along_best_axis_1e-16_ohm_m2": 13.4, "resistivity_times_mean_free_path_along_worst_axis_1e-16_ohm_m2": 66.6}, "ground_state": {"method": "r²SCAN", "program": "dft", "energy_above_hull_meV_per_atom": 0, "magnetic_order": "none"}, "notes_on_the_results": {"notes": ["The plasma frequency is 4.28 eV in the ab plane and 1.95 along c, with a root mean square of 3.67. On their own k-mesh, these sums have 0.38 states per eV and atom at the Fermi level.", "The resistivity times λ is 13.4 × 10⁻¹⁶ Ω m² in the ab plane and 66.6 along c, with a harmonic mean of 18.3."]}, "run_times": {"this_property": ["r²SCAN single point with band energies (10 atoms, 256 k-points, bands at 50 k-points): 21 s on 4 vCPUs (AMD EPYC).", "r²SCAN single point with band energies, 4 runs (10 atoms, 256 k-points): from 9 s (bands at 126 k-points) to 21 s (bands at 320 k-points) on 16 vCPUs (AMD EPYC), summing to 62 s.", "BoltzTraP2, band interpolation and Boltzmann transport, 3 runs (10 atoms, 6 bands): from 3 s (50 irreducible k-points) to 4 s (126 irreducible k-points) on 4 vCPUs (AMD EPYC), summing to 10 s.", "Together these used 19 vCPU-minutes."]}}